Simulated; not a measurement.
{"material": "Ni3Sn", "structure_type": "space group P6_3/mmc", "space_group": "P6_3/mmc (194)", "method": "Plane-wave PAW DFT, on a perfect, fully ordered crystal. r²SCAN, PBEsol and RPBE each relaxed it at 0 K within its space group, and searched its primitive cell for a lower electronic or magnetic state. Each keeps its own lattice. The main method is r²SCAN, whose lattice and moments any further method takes, with no such search. Spin–orbit coupling is left out unless it's named. The values are thermal means at 295 K over the interpolated bands' Fermi surface, of both spins. ρλ is the resistivity times the mean free path if every state has the same path, and at equal specularity and reflection a lower one usually means that walls and grain boundaries cost less. Its mean is that of the mean conductivity. The ballistic conductance is per area of the named plane. Sheets are counted in the double-zone scheme where the space group sticks bands together. A separate HSE06 run did search for a lower state, and the doubts give its result. These values have no lab check of their own.", "conventional_cell_by_method": {"r²SCAN": {"a_A": 5.2449, "c_A": 4.2072}, "PBEsol": {"a_A": 5.2311, "c_A": 4.1927}, "RPBE": {"a_A": 5.3622, "c_A": 4.2955}}, "primitive_cell_in_r²SCAN": {"vectors_A": [[5.2449, 0.0, 0.0], [-2.6225, 4.5422, 0.0], [0.0, 0.0, 4.2072]], "fractional_sites": [["Ni", 0.8405, 0.681, 0.25], ["Ni", 0.319, 0.1595, 0.25], ["Ni", 0.8405, 0.1595, 0.25], ["Ni", 0.1595, 0.319, 0.75], ["Ni", 0.681, 0.8405, 0.75], ["Ni", 0.1595, 0.8405, 0.75], ["Sn", 0.3333, 0.6667, 0.25], ["Sn", 0.6667, 0.3333, 0.75]]}, "doubts": ["Some of these results are doubtful; see the notes after them."], "by_method": {"r²SCAN": {"rho_lambda_1e-16_ohm_m2": {"along a": 19.5, "along c": 7.46, "mean": 12.7}, "ballistic_conductance_1e15_S_m2": {"(0001)": 0.836, "(10-10)": 0.44, "(11-20)": 0.46, "(10-11)": 0.676, "mean over all planes": 0.592}, "area_of_both_spins_per_A2": 24.1, "mean_speed_1e5_m_s": 4.24, "states_per_eV_and_atom": 0.523}, "PBEsol": {"rho_lambda_1e-16_ohm_m2": {"along a": 19.5, "along c": 7.35, "mean": 12.6}, "ballistic_conductance_1e15_S_m2": {"(0001)": 0.847, "(10-10)": 0.441, "(11-20)": 0.461, "(10-11)": 0.683, "mean over all planes": 0.597}, "area_of_both_spins_per_A2": 24.3, "mean_speed_1e5_m_s": 4.14, "states_per_eV_and_atom": 0.53}, "RPBE": {"rho_lambda_1e-16_ohm_m2": {"along a": 20.7, "along c": 7.71, "mean": 13.3}, "ballistic_conductance_1e15_S_m2": {"(0001)": 0.807, "(10-10)": 0.417, "(11-20)": 0.436, "(10-11)": 0.648, "mean over all planes": 0.565}, "area_of_both_spins_per_A2": 23.0, "mean_speed_1e5_m_s": 3.86, "states_per_eV_and_atom": 0.582}, "r²SCAN with spin–orbit coupling": {"rho_lambda_1e-16_ohm_m2": {"along a": 19.7, "along c": 7.7, "mean": 13.0}, "ballistic_conductance_1e15_S_m2": {"(0001)": 0.808, "(10-10)": 0.431, "(11-20)": 0.451, "(10-11)": 0.66, "mean over all planes": 0.578}, "area_of_both_spins_per_A2": 23.6, "mean_speed_1e5_m_s": 4.18, "states_per_eV_and_atom": 0.526}, "LAK": {"rho_lambda_1e-16_ohm_m2": {"along a": 19.4, "along c": 7.62, "mean": 12.8}, "ballistic_conductance_1e15_S_m2": {"(0001)": 0.821, "(10-10)": 0.439, "(11-20)": 0.459, "(10-11)": 0.667, "mean over all planes": 0.586}, "area_of_both_spins_per_A2": 23.9, "mean_speed_1e5_m_s": 4.19, "states_per_eV_and_atom": 0.533}, "TASK": {"rho_lambda_1e-16_ohm_m2": {"along a": 19.3, "along c": 7.37, "mean": 12.5}, "ballistic_conductance_1e15_S_m2": {"(0001)": 0.847, "(10-10)": 0.447, "(11-20)": 0.467, "(10-11)": 0.683, "mean over all planes": 0.599}, "area_of_both_spins_per_A2": 24.4, "mean_speed_1e5_m_s": 4.5, "states_per_eV_and_atom": 0.493}, "HSE06": {"rho_lambda_1e-16_ohm_m2": {"along a": 18.0, "along c": 7.42, "mean": 12.2}, "ballistic_conductance_1e15_S_m2": {"(0001)": 0.855, "(10-10)": 0.474, "(11-20)": 0.495, "(10-11)": 0.692, "mean over all planes": 0.614}, "area_of_both_spins_per_A2": 25.0, "mean_speed_1e5_m_s": 6.2, "states_per_eV_and_atom": 0.358}}, "mean_rho_lambda": {"range_across_methods_as_percent_of_their_mean": 8.2, "over_copper's_in_the_same_functional": {"r²SCAN": 1.93, "PBEsol": 1.93, "RPBE": 1.92, "r²SCAN with spin–orbit coupling": 1.97, "LAK": 1.94, "TASK": 1.91, "HSE06": 1.86}}, "sheets_in_r²SCAN_at_0_K_with_at_least_1_percent_of_the_area": [{"copies": 2, "form": "open", "percent_of_the_area": 67.0, "mean_speed_1e5_m_s": 3.4}, {"copies": 1, "form": "open", "percent_of_the_area": 29.0, "mean_speed_1e5_m_s": 6.2}, {"copies": 1, "form": "closed, around holes", "percent_of_the_area": 2.1, "mean_speed_1e5_m_s": 4.25}, {"copies": 2, "form": "closed, around electrons", "percent_of_the_area": 1.9, "mean_speed_1e5_m_s": 2.82}], "percent_of_the_projected_states_within_0.1_eV_of_the_Fermi_level_in_r²SCAN": {"Ni s": 4, "Ni p": 3, "Ni d": 80, "Sn s": 2, "Sn p": 11}, "notes_on_the_results": {"doubts": ["In HSE06 the program warned of a possible lower state, with a gap or unpaired spins, though true metals can get that warning too. A search of the primitive cell found one 47 meV an atom lower, with moments of up to 0.52 µB. All other HSE06 values here are of the higher state. In HSE06 the lower one's mean ρλ is 9.66e-16 Ω m², or 0.791 times the higher one's. Hybrids tend to overstate metals' magnetism, and no finer mesh was tried, so the real crystal may have no such state."]}, "run_times": ["r²SCAN relaxation of the crystal, with a search for lower electronic states, in the DFT code (8 atoms): 53 s on 32 vCPUs (AMD EPYC).", "PBEsol relaxation of the crystal, with a search for lower electronic states, in the DFT code (8 atoms): 49 s on 32 vCPUs (AMD EPYC 9755).", "RPBE relaxation of the crystal, with a search for lower electronic states, in the DFT code (8 atoms): 33 s on 32 vCPUs (AMD EPYC).", "r²SCAN Fermi surface, in the DFT code (8 atoms): 22 s on 16 vCPUs (AMD EPYC).", "PBEsol Fermi surface, in the DFT code (8 atoms): 12 s on 16 vCPUs (Intel Xeon 6975P-C).", "RPBE Fermi surface, in the DFT code (8 atoms): 19 s on 16 vCPUs (Intel Xeon).", "r²SCAN with spin–orbit coupling Fermi surface, in the DFT code (8 atoms): 60 s on 16 vCPUs (Intel Xeon 6975P-C).", "LAK Fermi surface, in the DFT code (8 atoms): 17 s on 16 vCPUs (AMD EPYC).", "TASK Fermi surface, in the DFT code (8 atoms): 18 s on 16 vCPUs (Intel Xeon 6975P-C).", "HSE06 Fermi surface, in the DFT code (8 atoms): 46 s on 16 vCPUs (Intel Xeon).", "HSE06 Fermi surface after a search for lower electronic states, in the DFT code (8 atoms): 3,055 s on 16 vCPUs (Intel Xeon)."]}